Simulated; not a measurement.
{"material": "P-6m2 WN(0001) on R-3c Ga₂O₃(0001)", "family": "metals on semiconductors and insulators", "design": {"substrate": "Ga2O3 R-3c", "film": "WN", "fit": 1}, "method": "One abrupt interface between two stoichiometric slabs in vacuum, at 0 K, with the film strained to the substrate. Indices are on the axes of each space group's standard setting. Each crystal was relaxed beforehand in r²SCAN+rVV10 in VASP. The learned potential PET-MAD ranked its faces and endings, and with D3 chose the arrangement, and but for magnetic metals and some other magnets set the film's thinning and inner displacements and each slab's far face, which DFT holds as they are. r²SCAN+rVV10 in our DFT code (PAW, 480 eV, dipole correction) relaxed up to 6 Å on each side of the interface, and the same atoms of each slab alone, for up to three pairs of endings. The values are those of the pair with the highest work of separation less the cost of its two cuts, which is the potential's less what the bare slabs gain in DFT. Band edges are those of the unstrained bulk crystals in HSE06, plus any spin–orbit shift from r²SCAN in VASP, lined up by the atoms' potentials in each slab's middle, and followed to the interface along any field there.", "check_against_measurements": {"summary": "The barriers were compared with published measurements on 249 pairs, whatever face was measured and with a pair's two barriers related by its measured gap, and were 0.45 eV off for electrons and 0.53 for holes (root mean square), with the largest misses on wide gaps. Their differences between two substrates under one metal beat predicting none, though for electrons only narrowly without the gaps of over 5 eV, but those between two metals on one substrate didn't: they were 0.44 eV off against 0.38, though 70% of those measured at 0.2 eV or more had the right sign. The works were compared with those of 62 pairs, mostly from liquid drops on ceramics or glass and then raised by 28% (the median by which the solid metals' calculated surface energies exceed their liquids' measured surface tensions), and were 0.76 J/m² too high on average, most of all on nitrides, SiC and diamond, and their differences were worse than predicting none (1.04 against 0.54 J/m²). The dipole is unchecked. Where two metals' barriers were calculated to differ by 0.65 eV or more, the measured difference was typically a third of that, so a ranking of metals is the calculation's, and may not hold in real contacts. The 25 electron barriers that were calculated at 0.6 eV or less, with 1.5 eV or more for holes, were 0.5 eV too low on average. About a fifth of the library was added after this comparison: most of its magnets, ordered alloys and semimetals, every crystal of over 24 atoms, and those with Pr, Nd or a noble gas. Eleven electron barriers with those metals, seven of them Cr's, were then 0.77 eV off, or 0.43 without Cr on BN, which was 2.2 eV too low. Three more were stopped unfinished.", "properties": {"electron barrier": {"bar": "missed, with an error in a change of substrate of 0.63 eV, against a bar of 0.40 and 1.31 for predicting no change", "least_change_taken_as_resolved": "0.65 eV"}, "hole barrier": {"bar": "missed, with an error in a change of substrate of 0.80 eV, against a bar of 0.40 and 1.71 for predicting no change", "least_change_taken_as_resolved": "0.8 eV"}}, "failed": {"a barrier's change between two metals on one substrate": "an error of 0.44 eV, against a bar of 0.40 and 0.38 for predicting no change", "work of separation": "an error in a change of 1.04 J/m², against a bar of 0.45 and 0.54 for predicting no change"}}, "known_limit": "Against measurements of liquid metals on crystals with a gap, this method's works of separation did worse than predicting no change. They are those of ideal, clean faces, and can be many times the measured ones, above all on diamond, SiC and nitrides. Our DFT code often warns that a k-mesh, which is shifted off Γ, lacks the crystal's symmetry. For 107 bulk crystals with that warning, the HSE06 gaps were within 0.1 eV of VASP's. Its effect on the slabs is untested.", "warnings": ["Nothing tests how far the two crystals would react in time, or whether this interface could be grown. Other faces, endings or oxygen contents can give very different values."], "caution": "Some of these results are doubtful; see the notes after them.", "substrate": {"formula": "Ga2O3", "space_group": "R-3c", "lattice_lengths_A": [4.985, 4.985, 13.421], "face": "(0001)", "cells_in_the_ending": 1, "outer_planes_before_relaxing": "Ga, O₃ at 0.8 Å, Ga at 1.6 Å, Ga at 2.2 Å", "on_the_relaxed_bare_face": "each element's outermost atom lies at a depth of 0.0 Å for Ga and 0.1 Å for O", "hse06_gap_eV": 4.63, "r2scan_rvv10_gap_without_spin_orbit_coupling_eV": 3.53, "spin_orbit_coupling_included": true, "bare_ionisation_energy_eV": 7.94, "bare_electron_affinity_eV": 3.31}, "film": {"formula": "WN", "space_group": "P-6m2", "lattice_lengths_A": [2.845, 2.845, 2.888], "face": "(0001)", "cells_in_the_ending": 1, "outer_planes_before_relaxing": "W, N at 1.4 Å, W at 2.9 Å", "on_the_relaxed_bare_face": "each element's outermost atom lies at a depth of 0.0 Å for W and 1.4 Å for N", "note": "The lattice lengths are the unstrained crystal's, and the bare levels the strained film's.", "bare_work_function_eV": 5.24}, "fit": "3 cells of WN(0001) on 1 of Ga₂O₃(0001), with [1-100] along [1-210], in 21.5 Å² and 64 atoms; the film is strained by +1.2% and +1.2% in the plane and −0.7% along its normal", "values": {"electron_barrier_eV": -0.12, "hole_barrier_eV": 4.76, "work_of_separation_J_per_m2": 2.77, "shortest_distance_across_A": 2.31, "interface_dipole_eV": 2.05}, "standard_errors": {"electron_barrier_eV": 0.2, "hole_barrier_eV": 0.2, "interface_dipole_eV": 0.2}, "definitions": {"electron_barrier_eV": "The substrate's conduction edge less the Fermi level.", "hole_barrier_eV": "The Fermi level less the substrate's valence edge.", "work_of_separation_J_per_m2": "The energy to part the interface into two relaxed slabs, with the film still strained.", "shortest_distance_across_A": "The shortest distance between an atom of the substrate and one of the film.", "interface_dipole_eV": "How far joining raises the film's levels against the substrate's, from where a common vacuum level puts them.", "standard_errors": "Rough allowances for tied endings, a field in a slab, charge in r²SCAN's bands or a semimetal's gap on the k-mesh. They aren't statistical, and leave out the method's own error."}, "search": ["the learned potential PET-MAD, with D3's dispersion, relaxed 32 placings of 2 pairs of endings, and has a work of separation of 2.70 J/m² for this one", "Ga₂O₃ ends, before relaxing and in one cell of its face, in Ga, O₃ at 0.8 Å, Ga at 1.6 Å, Ga at 2.2 Å", "WN ends, before relaxing and in one cell of its face, in W, N at 1.4 Å, W at 2.9 Å"], "other_endings": [], "bonding": "shortest distance across 2.31 Å (W–O, the film's atom first); contacts within 1.17 times their covalent radii and 0.7 Å of both atoms' shortest: W–O 13.9 per nm² at 2.31 Å, W–Ga 13.9 per nm² at 2.59 Å", "structure": {"cell_A": [[4.985, 0.0, 0.0], [-2.493, 4.318, 0.0], [0.0, 0.0, 40.96]], "symbols": "Ga O O O Ga Ga O O O Ga Ga O O O Ga Ga O O O Ga Ga O O O Ga Ga O O O Ga Ga O O O Ga Ga O O O Ga N W N W N W N W N W N W N W N W N W N W N W N W", "substrate_atoms": 40, "positions_from_the_learned_potential_A": [[-0.0, 2.88, 6.55], [1.77, 2.94, 6.69], [1.55, 0.06, 6.69], [4.15, 1.32, 6.69], [2.49, 1.44, 7.58], [4.98, 0.0, 7.93], [3.26, 2.78, 8.93], [0.95, 1.43, 8.93], [3.27, 0.11, 8.93], [-0.0, 2.88, 9.78], [2.49, 1.44, 10.35], [-0.76, 1.57, 11.18], [1.51, 2.88, 11.18], [-0.76, 4.19, 11.18], [2.49, 4.32, 12.0], [-0.0, 2.88, 12.59], [0.76, 1.31, 13.41], [0.98, 4.32, 13.41], [3.25, 3.01, 13.41], [2.49, 1.44, 14.24], [2.49, 4.32, 14.83], [1.74, 0.13, 15.65], [4.01, 1.44, 15.65], [1.74, 2.75, 15.65], [-0.0, 2.88, 16.48], [2.49, 1.44, 17.06], [0.75, 4.19, 17.93], [-1.51, 2.87, 17.93], [0.76, 1.57, 17.93], [0.0, 0.0, 18.68], [0.0, 2.88, 19.29], [1.72, 2.98, 20.19], [-0.94, 4.31, 20.19], [-0.77, 1.34, 20.19], [2.49, 1.44, 21.1], [-2.49, 4.32, 21.44], [3.17, 2.83, 22.43], [0.95, 1.33, 22.44], [3.36, 0.16, 22.43], [0.0, 2.88, 22.76], [2.48, 4.32, 34.41], [0.82, 1.44, 33.29], [2.48, 4.31, 31.75], [0.82, 1.44, 30.39], [2.48, 4.31, 28.98], [0.82, 1.45, 27.54], [2.49, 4.31, 26.14], [0.87, 1.39, 24.72], [2.48, 1.44, 34.41], [3.31, 2.88, 33.29], [2.48, 1.44, 31.75], [3.31, 2.88, 30.39], [2.48, 1.44, 28.98], [-1.65, 2.88, 27.54], [2.49, 1.43, 26.15], [3.26, 2.87, 24.72], [-0.01, 2.88, 34.41], [0.82, 4.31, 33.29], [-0.01, 2.87, 31.75], [0.82, 4.31, 30.39], [-0.01, 2.87, 28.98], [0.82, 4.3, 27.54], [-0.0, 2.87, 26.13], [3.35, 0.05, 24.72]], "relaxed_positions_A": [[-0.0, 2.88, 6.55], [1.77, 2.94, 6.69], [1.55, 0.06, 6.69], [4.15, 1.32, 6.69], [2.49, 1.44, 7.58], [4.98, 0.0, 7.93], [3.26, 2.78, 8.93], [0.95, 1.43, 8.93], [3.27, 0.11, 8.93], [-0.0, 2.88, 9.78], [2.49, 1.44, 10.35], [-0.76, 1.57, 11.18], [1.51, 2.88, 11.18], [-0.76, 4.19, 11.18], [2.49, 4.32, 12.0], [0.0, 2.88, 12.59], [0.76, 1.31, 13.41], [0.98, 4.32, 13.41], [3.25, 3.01, 13.41], [2.49, 1.44, 14.24], [2.49, 4.32, 14.83], [1.74, 0.13, 15.65], [4.01, 1.44, 15.65], [1.74, 2.75, 15.65], [0.0, 2.88, 16.48], [2.49, 1.44, 17.06], [0.76, 4.19, 17.89], [-1.51, 2.88, 17.89], [0.75, 1.57, 17.89], [0.0, 0.0, 18.69], [0.0, 2.88, 19.3], [1.73, 2.98, 20.15], [-0.95, 4.33, 20.15], [-0.78, 1.33, 20.15], [2.49, 1.44, 21.11], [-2.49, 4.32, 21.44], [3.18, 2.83, 22.39], [0.95, 1.34, 22.39], [3.35, 0.15, 22.39], [0.0, 2.88, 22.78], [2.48, 4.31, 34.42], [0.82, 1.43, 33.3], [2.48, 4.31, 31.76], [0.82, 1.43, 30.4], [2.48, 4.31, 28.99], [0.82, 1.44, 27.55], [2.49, 4.31, 26.13], [0.87, 1.38, 24.7], [2.48, 1.43, 34.42], [3.31, 2.87, 33.3], [2.48, 1.43, 31.76], [3.31, 2.87, 30.4], [2.48, 1.43, 28.99], [-1.66, 2.87, 27.55], [2.49, 1.44, 26.13], [3.26, 2.87, 24.7], [-0.01, 2.87, 34.42], [0.82, 4.31, 33.3], [-0.01, 2.87, 31.76], [0.82, 4.31, 30.4], [-0.01, 2.87, 28.99], [0.82, 4.3, 27.55], [0.0, 2.88, 26.11], [3.35, 0.06, 24.7]], "largest_force_eV_per_A": 0.07}, "notes_on_the_results": {"warnings": ["The Fermi level has reached r²SCAN's own conduction band, whose carriers hold it back, so the barriers are less sure. The edges are read just behind the relaxed atoms.", "A negative barrier's size isn't reliable, since the edges were corrected after the charge had settled, and the k-mesh misses the band's extremum. It means that there is little or no barrier, and that the other is about the gap."]}, "run_times": ["structure search with the learned potential PET-MAD and D3 (64 atoms): 171 s on 16 vCPUs (AMD EPYC).", "r²SCAN+rVV10 potentials and edges of a bulk crystal in our DFT code (10 atoms): 5 s on 16 vCPUs (AMD EPYC).", "HSE06 band edges of a bulk crystal in our DFT code (10 atoms): 7 s on 16 vCPUs (AMD EPYC).", "r²SCAN+rVV10 relaxation of a slab in our DFT code, 3 runs (24 to 64 atoms): 29 to 126 s each on 16 vCPUs (AMD EPYC, Intel Xeon).", "r²SCAN+rVV10 single point of a slab in our DFT code, 3 runs (24 to 64 atoms): 16 to 145 s each on 16 vCPUs (AMD EPYC, Intel Xeon)."]}